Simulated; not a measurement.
{"formula": "CeGd3S4", "space_group": "C2/m", "property": "Bader charges", "method": {"name": "r²SCAN, with Bader's analysis of the density", "program": "our DFT code", "known_error": "In our tests on over 100 crystals, our DFT code's and VASP's mean charges of an element differed by 0.01 e in the median, and by about 0.3 e at most, in perchlorates, where our DFT code's match a calculation with all the electrons."}, "notes": ["A Bader charge is not an oxidation state: in a salt it's usually smaller, and in an alloy it also counts how the atoms share the space.", "Our own script averages the atoms' charges, and gives any maximum of the density on a bond between two like atoms of a non-metal or metalloid to those atoms.", "Electrons between the atoms, as in an electride, count as an atom's unless the density has a maximum there.", "The remaining notes are on the crystal's structure and ground state.", "r²SCAN leaves the 4f electron of trivalent Ce at the Fermi level, which can make an insulator a metal. A partly filled 4f shell has several states in r²SCAN, and a calculation can end in one that is up to 0.1 eV per atom above the lowest.", "r²SCAN can give a metal moments that are too large, or that the real one lacks, and can choose the wrong order."], "caution": "The crystal's structure or ground state is in some doubt; see the notes after the results.", "values": {"mean_charges_e": {"Ce": 1.5, "Gd": 1.62, "S": -1.59}, "mean_basin_volumes_Å3": {"Ce": 21.2, "Gd": 17.7, "S": 26.3}}, "structure": {"cell": {"a": 13.279, "b": 3.98, "c": 6.901, "beta": 100.03}, "sites": [["Ce", "2a", 0, 0, 0], ["Gd", "2d", 0, 0.5, 0.5], ["Gd", "4i", 0.2515, 0, 0.7501], ["S", "4i", 0.1264, 0, 0.3821], ["S", "4i", 0.3703, 0, 0.13]], "relaxed_in": "r²SCAN", "starting_structure": "a guess, made by putting other elements into another crystal's structure, and relaxing or resizing it with learned potentials"}, "ground_state": {"method": "r²SCAN", "program": "our DFT code", "energy_above_hull_meV_per_atom": 2, "magnetic_order": "ferrimagnetic", "kind_of_order_is_decided_in_this_method": false}, "notes_on_the_results": {"notes": ["The remaining notes are on the crystal's structure and ground state.", "The magnetic order is undecided, since the lowest states are too close to rank with confidence."]}, "run_times": {"this_property": ["Our DFT code, r²SCAN single point with Bader charges, with its SCF unconverged (16 atoms, 280 k-points, spin-polarised): 12 min on 16 vCPUs (Intel Xeon).", "Our DFT code, r²SCAN single point with Bader charges (16 atoms, 280 k-points, spin-polarised): 34 min on 32 vCPUs (Intel Xeon).", "Together these used 21 vCPU-hours."]}}